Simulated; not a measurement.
{"series": "Adsorption of ZnEt2 on H-ended Ge", "what_changes": "the face", "about": "These values are gathered from the members' own records, and the series may have further members that aren't given here. A pair of members is compared in the methods that have both. The methods disagree on it if two put it in opposite orders, each by more than any stated margin, and it's otherwise too close to tell if one is within that margin. Signs are counted likewise. A percentage is null where the mean size is within the margin. Agreement between methods doesn't show that they're right.", "quantities": [{"quantity": "adsorption energy, in eV", "methods_and_checks": ["Plane-wave PAW DFT, with one adsorbate in a periodic slab's cell. A learned potential proposed the poses, r²SCAN+rVV10 relaxed the best, and the other functionals took its lowest structure, which they relaxed again on metals and left as it was elsewhere, so another form may be lower in them. Each value is for the lowest structure found in which the adsorbate stays whole, counted from the clean slab and the free adsorbate, and is negative for binding. A member that reacted in every start, or in effect in its lowest structure, is missing. Reactions weren't searched for and no barrier was calculated, so a member with no remark on a lower product may be only metastable too. Members can also differ in their cell, as each one's coverage shows, and unlike surfaces in their slab's thickness and in how fully they're ended."], "members": [{"member": "Ge(100)-(2×1), with one H on each dimer atom", "note": "0.8 per nm²; no bond to the surface; the search also met a lower product of a reaction, at -0.81 eV in r²SCAN+rVV10; its class is unchecked against measurements", "r²SCAN+rVV10": -0.58, "rev-vdW-DF2": -0.46, "RPBE-D3": -0.57, "HSE06-D3": -0.69, "ωB97M-V": -0.61}, {"member": "Ge(110), with one H on each top Ge atom", "note": "0.7 per nm²; no bond to the surface; its class is unchecked against measurements", "r²SCAN+rVV10": -0.46, "rev-vdW-DF2": -0.41, "RPBE-D3": -0.49, "HSE06-D3": -0.55, "ωB97M-V": -0.51}, {"member": "Ge(111), with one H on each top Ge atom", "note": "0.8 per nm²; no bond to the surface; its class is unchecked against measurements", "r²SCAN+rVV10": -0.42, "rev-vdW-DF2": -0.36, "RPBE-D3": -0.44, "HSE06-D3": -0.54, "ωB97M-V": -0.45}], "agreement": {"margin": 0.05, "all methods": {"on_each_member's_sign": {"agree": 3, "disagree": 0}, "on_each_pair's_order": {"agree": 1, "disagree": 0, "too_close_to_tell": 2}}, "rev-vdW-DF2 against r²SCAN+rVV10": {"on_each_member's_sign": {"agree": 3, "disagree": 0}, "on_each_pair's_order": {"agree": 1, "disagree": 0, "too_close_to_tell": 2}, "mean_difference": 0.0767, "mean_absolute_difference_as_percent_of_the_mean_size": 15.8, "mean_absolute_difference_in_changes_between_members_as_percent_of_their_mean_size": 43.7}, "RPBE-D3 against r²SCAN+rVV10": {"on_each_member's_sign": {"agree": 3, "disagree": 0}, "on_each_pair's_order": {"agree": 2, "disagree": 0, "too_close_to_tell": 1}, "mean_difference": -0.0133, "mean_absolute_difference_as_percent_of_the_mean_size": 4.1, "mean_absolute_difference_in_changes_between_members_as_percent_of_their_mean_size": 25.0}, "HSE06-D3 against r²SCAN+rVV10": {"on_each_member's_sign": {"agree": 3, "disagree": 0}, "on_each_pair's_order": {"agree": 2, "disagree": 0, "too_close_to_tell": 1}, "mean_difference": -0.107, "mean_absolute_difference_as_percent_of_the_mean_size": 21.9, "mean_absolute_difference_in_changes_between_members_as_percent_of_their_mean_size": 18.8}, "ωB97M-V against r²SCAN+rVV10": {"on_each_member's_sign": {"agree": 3, "disagree": 0}, "on_each_pair's_order": {"agree": 2, "disagree": 0, "too_close_to_tell": 1}, "mean_difference": -0.0367, "mean_absolute_difference_as_percent_of_the_mean_size": 7.5, "mean_absolute_difference_in_changes_between_members_as_percent_of_their_mean_size": 12.5}}}]}